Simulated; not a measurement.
{"formula": "Hf3Nb3Ru10B4", "space_group": "Amm2", "property": "orbital make-up of the electronic states", "method": {"name": "r²SCAN, with Löwdin's projections of the states", "program": "our DFT code", "known_error": "In our tests on 61 crystals, our DFT code and VASP agreed within 0.05 eV on a centre and 1 point on a share nine times in ten, but another choice of orbitals often changes a share by 10 to 60% of itself, and typically moves a centre by 0.1 eV, or by 0.3 for an early metal's d and 0.7 for a metal's p."}, "notes": ["Our DFT code projects the states on free atoms' orbitals, made orthogonal by Löwdin's method, and our own script averages over energy, so counts and shares are approximate.", "A shell's centre is the mean energy of the middle 80% of its filled states, over all its element's atoms, and its marks are the means around their 10% and 90% points. Its count includes its share of the bonds, so a formally empty shell has one too.", "Energies are from the Fermi level, and states are counted down to −12 eV, or −17 for Hf 5d, Nb 4d and B 2p. A shell may have gaps between its marks, so its centre is a mean and needn't be a level. Weight in a distant band can pull a mark far out, and the centre too.", "Densities of states are of both spins, and are converged to about 5%, except beside narrow peaks and in dips. Those at the Fermi level are averaged over about 0.1 eV, so beside a steep edge they take in its tail.", "The rest of the states lies in shells that aren't named, such as most elements' outer s, or in no orbital, as between the atoms. Most metals' empty p shells aren't projected on, so their neighbours' counts and shares take in part of that weight.", "These states are calculated without spin–orbit coupling, which would split Hf 5d."], "structure": {"cell": {"a": 3.071, "b": 13.295, "c": 13.295}, "sites": [["Hf", "2a", 0, 0, 0], ["Hf", "4d", 0, 0.1758, 0.3238], ["Nb", "2a", 0, 0, 0.6479], ["Nb", "4d", 0, 0.2494, 0.0739], ["Ru", "2b", 0.5, 0, 0.3254], ["Ru", "2b", 0.5, 0, 0.8208], ["Ru", "4e", 0.5, 0.1045, 0.5033], ["Ru", "4e", 0.5, 0.1059, 0.1485], ["Ru", "4e", 0.5, 0.1744, 0.7172], ["Ru", "4e", 0.5, 0.176, 0.9294], ["B", "2a", 0, 0, 0.2035], ["B", "2a", 0, 0, 0.4463], ["B", "4d", 0, 0.1215, 0.8238]], "relaxed_in": "r²SCAN", "starting_structure": "a guess, made by putting other elements into another crystal's structure, and relaxing or resizing it with learned potentials"}, "values": {"filled_shells": {"Hf 5d": {"electrons_per_atom": 2.8, "centre_eV": -2.76, "lower_mark_eV": -5.7, "upper_mark_eV": -0.7}, "Nb 4d": {"electrons_per_atom": 4.0, "centre_eV": -2.97, "lower_mark_eV": -5.0, "upper_mark_eV": -0.9}, "Ru 4d": {"electrons_per_atom": 7.2, "centre_eV": -2.89, "lower_mark_eV": -5.4, "upper_mark_eV": -0.9}, "B 2p": {"electrons_per_atom": 2.4, "centre_eV": -4.3, "lower_mark_eV": -6.1, "upper_mark_eV": -1.3}}, "states_at_the_fermi_level_per_eV_per_atom": 0.22, "mean_states_per_eV_per_atom_in_ranges_from_the_fermi_level": {"−1.5 to 0 eV": 0.78, "−0.3 to 0 eV": 0.31, "0 to 0.3 eV": 0.19, "0 to 1.5 eV": 0.43}, "shares_at_the_fermi_level_percent": {"Ru 4d": 42, "Nb 4d": 23, "Hf 5d": 9, "B 2p": 9, "the rest": 17}, "states_at_the_fermi_level_per_eV_per_atom_of_its_element": {"Hf 5d": 0.13, "Nb 4d": 0.34, "Ru 4d": 0.19, "B 2p": 0.099}}, "ground_state": {"method": "r²SCAN", "program": "our DFT code", "energy_above_hull_meV_per_atom": 0, "magnetic_order": "none"}, "notes_on_the_results": {"notes": ["Within 1.5 eV of the Fermi level the density of states, per eV and atom and averaged over about 0.1 eV, is highest (1.20) at the lower end of that range. Within 1.5 eV of the Fermi level it is lowest (0.10) at +0.55 eV."]}, "run_times": {"this_property": ["Our DFT code, r²SCAN single point with density of states (20 atoms, 192 k-points, 1,029-point k-mesh for the density of states): 4.0 min on 16 vCPUs (Intel Xeon)."]}}